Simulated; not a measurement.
{"series": "Adsorption of compounds of Ti on Ge(100)-(2×1), with one H on each dimer atom", "what_changes": "the ligands", "about": "These values are gathered from the members' own records, and the series may have further members that aren't given here. A pair of members is compared in the methods that have both. The methods disagree on it if two put it in opposite orders, each by more than any stated margin, and it's otherwise too close to tell if one is within that margin. Signs are counted likewise. A percentage is null where the mean size is within the margin. Agreement between methods doesn't show that they're right.", "quantities": [{"quantity": "adsorption energy, in eV", "methods_and_checks": ["Plane-wave PAW DFT, with one adsorbate in a periodic slab's cell. A learned potential proposed the poses, r²SCAN+rVV10 relaxed the best, and the other functionals took its lowest structure, which they relaxed again on metals and left as it was elsewhere, so another form may be lower in them. Each value is for the lowest structure found in which the adsorbate stays whole, counted from the clean slab and the free adsorbate, and is negative for binding. A member that reacted in every start, or in effect in its lowest structure, is missing. Reactions weren't searched for and no barrier was calculated, so a member with no remark on a lower product may be only metastable too. Members can also differ in their cell, as each one's coverage shows, and unlike surfaces in their slab's thickness and in how fully they're ended."], "members": [{"member": "TiCl4", "note": "0.8 per nm²; no bond to the surface; its class is unchecked against measurements", "r²SCAN+rVV10": -0.43, "rev-vdW-DF2": -0.36, "RPBE-D3": -0.48, "HSE06-D3": -0.64, "ωB97M-V": -0.53}, {"member": "Ti(NMe2)4", "note": "0.8 per nm²; no bond to the surface; its class is unchecked against measurements", "r²SCAN+rVV10": -0.66, "rev-vdW-DF2": -0.58, "RPBE-D3": -0.62, "HSE06-D3": -0.8, "ωB97M-V": -0.76}, {"member": "Ti(OiPr)4", "note": "0.4 per nm²; no bond to the surface; its class is unchecked against measurements", "r²SCAN+rVV10": -0.74, "rev-vdW-DF2": -0.66, "RPBE-D3": -0.73, "HSE06-D3": -0.93, "ωB97M-V": -0.89}], "agreement": {"margin": 0.05, "all methods": {"on_each_member's_sign": {"agree": 3, "disagree": 0}, "on_each_pair's_order": {"agree": 3, "disagree": 0}}, "rev-vdW-DF2 against r²SCAN+rVV10": {"on_each_member's_sign": {"agree": 3, "disagree": 0}, "on_each_pair's_order": {"agree": 3, "disagree": 0}, "mean_difference": 0.0767, "mean_absolute_difference_as_percent_of_the_mean_size": 12.6, "mean_absolute_difference_in_changes_between_members_as_percent_of_their_mean_size": 3.2}, "RPBE-D3 against r²SCAN+rVV10": {"on_each_member's_sign": {"agree": 3, "disagree": 0}, "on_each_pair's_order": {"agree": 3, "disagree": 0}, "mean_difference": 0.0, "mean_absolute_difference_as_percent_of_the_mean_size": 5.5, "mean_absolute_difference_in_changes_between_members_as_percent_of_their_mean_size": 29.0}, "HSE06-D3 against r²SCAN+rVV10": {"on_each_member's_sign": {"agree": 3, "disagree": 0}, "on_each_pair's_order": {"agree": 3, "disagree": 0}, "mean_difference": -0.18, "mean_absolute_difference_as_percent_of_the_mean_size": 29.5, "mean_absolute_difference_in_changes_between_members_as_percent_of_their_mean_size": 22.6}, "ωB97M-V against r²SCAN+rVV10": {"on_each_member's_sign": {"agree": 3, "disagree": 0}, "on_each_pair's_order": {"agree": 3, "disagree": 0}, "mean_difference": -0.117, "mean_absolute_difference_as_percent_of_the_mean_size": 19.1, "mean_absolute_difference_in_changes_between_members_as_percent_of_their_mean_size": 16.1}}}]}